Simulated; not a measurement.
{"series": "Ordered monolayers: R = biphenyl-4-yl; bare AlN(10-10); 4.32 molecules per nm²", "what_changes": "the head", "about": "These values are gathered from the members' own records, and the series may have further members that aren't given here. A pair of members is compared in the methods that have both. The methods disagree on it if two put it in opposite orders, each by more than any stated margin, and it's otherwise too close to tell if one is within that margin. Signs are counted likewise. A percentage is null where the mean size is within the margin. Agreement between methods doesn't show that they're right.", "quantities": [{"quantity": "the energy of the equation, per molecule, in eV", "methods_and_checks": ["Plane-wave PAW DFT in VASP 6.6.1, at 0 K with no vibrations. rev-vdW-DF2 relaxed the structures, and r²SCAN+rVV10, optB88-vdW and BEEF-vdW are single points on those. These calculations missed our marks against measured monolayers, as their changes of work function are off by 69 to 87%, mostly too negative, and their energies are unchecked. A second, harder search of 55 random layers found a packing over 0.1 eV lower for 3 of them, by up to 0.3 eV (16%). It moved their changes of work function, which depend strongly on the packing, by about 0.14 eV (12%) on average, and by up to 1.6 eV."], "members": [{"member": "R–COOH → RCOO* + H*", "rev-vdW-DF2": -4.7, "r²SCAN+rVV10": -4.98, "optB88-vdW": -5.12, "BEEF-vdW": -4.35}, {"member": "R–PO(OH)₂ → RPO₃H* + H*", "note": "Protons moved as it relaxed. In each cell the molecules have given 4 to the face, where by the equation they give 2. The values are of the relaxed structure. The molecules have pulled 1 Al a cell out of the face, so they may go on to etch it.", "rev-vdW-DF2": -6.11, "r²SCAN+rVV10": -6.56, "optB88-vdW": -6.6, "BEEF-vdW": -5.65}, {"member": "R–SH → RS* + H*", "rev-vdW-DF2": -3.6, "r²SCAN+rVV10": -3.82, "optB88-vdW": -3.91, "BEEF-vdW": -3.1}], "agreement": {"margin": 0.1, "all methods": {"on_each_member's_sign": {"agree": 3, "disagree": 0}, "on_each_pair's_order": {"agree": 3, "disagree": 0}}, "r²SCAN+rVV10 against rev-vdW-DF2": {"on_each_member's_sign": {"agree": 3, "disagree": 0}, "on_each_pair's_order": {"agree": 3, "disagree": 0}, "mean_difference": -0.317, "mean_absolute_difference_as_percent_of_the_mean_size": 6.6, "mean_absolute_difference_in_changes_between_members_as_percent_of_their_mean_size": 9.2}, "optB88-vdW against rev-vdW-DF2": {"on_each_member's_sign": {"agree": 3, "disagree": 0}, "on_each_pair's_order": {"agree": 3, "disagree": 0}, "mean_difference": -0.407, "mean_absolute_difference_as_percent_of_the_mean_size": 8.5, "mean_absolute_difference_in_changes_between_members_as_percent_of_their_mean_size": 7.2}, "BEEF-vdW against rev-vdW-DF2": {"on_each_member's_sign": {"agree": 3, "disagree": 0}, "on_each_pair's_order": {"agree": 3, "disagree": 0}, "mean_difference": 0.437, "mean_absolute_difference_as_percent_of_the_mean_size": 9.1, "mean_absolute_difference_in_changes_between_members_as_percent_of_their_mean_size": 6.0}}}, {"quantity": "the change of work function, in eV", "methods_and_checks": ["Plane-wave PAW DFT in VASP 6.6.1, at 0 K with no vibrations. rev-vdW-DF2 relaxed the structures, and r²SCAN+rVV10, optB88-vdW and BEEF-vdW are single points on those. These calculations missed our marks against measured monolayers, as their changes of work function are off by 69 to 87%, mostly too negative, and their energies are unchecked. A second, harder search of 55 random layers found a packing over 0.1 eV lower for 3 of them, by up to 0.3 eV (16%). It moved their changes of work function, which depend strongly on the packing, by about 0.14 eV (12%) on average, and by up to 1.6 eV."], "members": [{"member": "R–COOH → RCOO* + H*", "rev-vdW-DF2": -1.41, "r²SCAN+rVV10": -1.39, "optB88-vdW": -1.41, "BEEF-vdW": -1.28}, {"member": "R–PO(OH)₂ → RPO₃H* + H*", "note": "Protons moved as it relaxed. In each cell the molecules have given 4 to the face, where by the equation they give 2. The values are of the relaxed structure. The molecules have pulled 1 Al a cell out of the face, so they may go on to etch it.", "rev-vdW-DF2": -1.46, "r²SCAN+rVV10": -1.42, "optB88-vdW": -1.46, "BEEF-vdW": -1.33}, {"member": "R–SH → RS* + H*", "rev-vdW-DF2": -0.65, "r²SCAN+rVV10": -0.62, "optB88-vdW": -0.63, "BEEF-vdW": -0.51}], "agreement": {"margin": 0.3, "all methods": {"on_each_member's_sign": {"agree": 3, "disagree": 0}, "on_each_pair's_order": {"agree": 2, "disagree": 0, "too_close_to_tell": 1}}, "r²SCAN+rVV10 against rev-vdW-DF2": {"on_each_member's_sign": {"agree": 3, "disagree": 0}, "on_each_pair's_order": {"agree": 2, "disagree": 0, "too_close_to_tell": 1}, "mean_difference": 0.03, "mean_absolute_difference_as_percent_of_the_mean_size": 2.6, "mean_absolute_difference_in_changes_between_members_as_percent_of_their_mean_size": 2.5}, "optB88-vdW against rev-vdW-DF2": {"on_each_member's_sign": {"agree": 3, "disagree": 0}, "on_each_pair's_order": {"agree": 2, "disagree": 0, "too_close_to_tell": 1}, "mean_difference": 0.00667, "mean_absolute_difference_as_percent_of_the_mean_size": 0.6, "mean_absolute_difference_in_changes_between_members_as_percent_of_their_mean_size": 2.5}, "BEEF-vdW against rev-vdW-DF2": {"on_each_member's_sign": {"agree": 3, "disagree": 0}, "on_each_pair's_order": {"agree": 2, "disagree": 0, "too_close_to_tell": 1}, "mean_difference": 0.133, "mean_absolute_difference_as_percent_of_the_mean_size": 11.4, "mean_absolute_difference_in_changes_between_members_as_percent_of_their_mean_size": 1.2}}}]}